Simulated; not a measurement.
{"formula": "Ca(PF6)F", "space_group": "P-1", "property": "lattice thermal conductivity", "of": {"temperature_K": 300}, "method": {"name": "the phonons' Boltzmann equation with three-phonon, four-phonon and isotope scattering, and wave-like tunnelling between branches, on forces from r²SCAN", "program": "The DFT code, and phono3py 4.13, with our own scripts for the force constants, the four-phonon rates and the isotopes' scattering", "known_error": "In our test of r²SCAN near 300 K on 44 crystals that are bonded in three dimensions, it lay typically 13% above single crystals' measured values and 50% above polycrystals', and one in ten was off by a factor of 2. Our first tests had four-phonon rates from the quartic constants alone. With this record's method, on r²SCAN's or r²SCAN+rVV10's forces from the DFT code, 68 crystals' conductivities near 300 K lay a median of 12% above their measured values, and missed them by a factor of 1.3 on average. Most of those have no molecular ion."}, "notes": ["The crystal is taken as perfectly ordered, and any mixing of its elements on one kind of site, as in a solid solution, would usually lower the conductivity, and greatly if their masses differ widely.", "The conductivity is a mean over directions, for the perfect lattice as it is at 0 K, whether or not that survives to this temperature.", "The force constants were fitted to the forces in 142 randomly displaced supercells, with Born charges found by perturbation theory with r²SCAN.", "The strongest bonds set the cubic forces' share, which says little of a loosely held atom.", "The carriers' medians are weighted by the heat that each mode carries, and that of the free path needn't be the product of the other two. These medians follow whichever modes still carry the heat, so more scattering can raise them.", "Branches are counted from the lowest at each wavevector.", "The phonons' mesh has 441 wavevectors, and a listed mode's share of the heat is that of all its equivalent wavevectors together. The modes nearest Γ also stand for the longer waves that the mesh misses, so their shares, and those of the lowest frequencies, depend on the mesh. The four-phonon rates are sampled at random, so the lifetime and share of a mode that is scattered mostly that way can be far off.", "Tunnelling between branches is in the conductivity, and is left out of the shares of the heat and of the medians.", "An element's sites are numbered in the order in which the structure lists them.", "Wavevectors q are in the reciprocal axes of the conventional cell.", "The remaining notes are on the crystal's structure and ground state.", "The gap of a halide in r²SCAN is typically 25 to 35% too narrow, by our tests."], "values": {"conductivity_W_per_m_K": 1.8, "conductivity_by_axis_W_per_m_K": {"a": 2.4, "b": 1.5, "c": 1.4}, "principal_conductivities_W_per_m_K": [1.4, 1.5, 2.5], "isotopically_pure_conductivity_W_per_m_K": 1.8, "conductivity_in_100_nm_grains_W_per_m_K": 1.6, "conductivity_by_axis_within_one_100_nm_grain_W_per_m_K": {"a": 2.2, "b": 1.3, "c": 1.2}, "frequency_below_which_heat_is_carried_in_100_nm_grains_cm-1": {"50%": 70, "90%": 351}, "percent_of_heat_by_the_lowest_three_branches_in_100_nm_grains": 51, "lattice_thermal_diffusivity_mm2_per_s": 0.7, "isochoric_heat_capacity_MJ_per_m3_K": 2.58, "heat_carriers": {"median_free_path_nm": 4.9, "median_speed_km_per_s": 2.5, "median_lifetime_ps": 2.2, "percent_of_heat_capacity_that_carries_half_the_heat": 1.7}, "frequency_below_which_heat_is_carried_cm-1": {"50%": 59, "90%": 322}, "percent_of_heat_by_frequency_cm-1": {"0 to 100": 68, "100 to 200": 14, "200 to 300": 7, "300 to 400": 3, "400 to 500": 0, "500 to 600": 2, "600 to 700": 0, "700 to 800": 1, "800 to 900": 4, "over 900": 1}, "percent_of_heat_by_branch": {"1": 21, "2": 20, "3": 15, "4": 5, "5": 4, "6": 3, "7 to 54": 31}, "modes_that_carry_the_most_heat": [{"branch": 1, "at": "q = (1/9, 0, 0)", "equivalent_wavevectors": 2, "frequency_cm-1": 19, "speed_km_per_s": 3.0, "lifetime_ps": 21, "percent_of_heat": 2.4}, {"branch": 2, "at": "q = (1/9, 1/7, 0)", "equivalent_wavevectors": 2, "frequency_cm-1": 27, "speed_km_per_s": 4.2, "lifetime_ps": 12, "percent_of_heat": 2.3}, {"branch": 3, "at": "q = (0, 1/7, 0)", "equivalent_wavevectors": 2, "frequency_cm-1": 37, "speed_km_per_s": 5.4, "lifetime_ps": 7.5, "percent_of_heat": 2.0}, {"branch": 2, "at": "q = (1/9, 0, 0)", "equivalent_wavevectors": 2, "frequency_cm-1": 24, "speed_km_per_s": 3.6, "lifetime_ps": 11, "percent_of_heat": 1.8}, {"branch": 3, "at": "q = (1/9, 0, 0)", "equivalent_wavevectors": 2, "frequency_cm-1": 46, "speed_km_per_s": 5.0, "lifetime_ps": 5.6, "percent_of_heat": 1.8}, {"branch": 1, "at": "q = (1/9, 1/7, 0)", "equivalent_wavevectors": 2, "frequency_cm-1": 17, "speed_km_per_s": 3.5, "lifetime_ps": 12, "percent_of_heat": 1.7}, {"branch": 2, "at": "q = (0, 0, 1/7)", "equivalent_wavevectors": 2, "frequency_cm-1": 22, "speed_km_per_s": 3.2, "lifetime_ps": 12, "percent_of_heat": 1.3}, {"branch": 3, "at": "q = (0, 0, 1/7)", "equivalent_wavevectors": 2, "frequency_cm-1": 34, "speed_km_per_s": 4.8, "lifetime_ps": 5.4, "percent_of_heat": 1.2}], "heat_capacity_weighted_anharmonic_linewidth_percent_of_frequency": 2.8, "cubic_forces_at_classical_thermal_displacements_percent_of_harmonic": 13, "four_phonon_percent_of_heat_carrying_phonons_scattering": 16, "tunnelling_percent_of_conductivity": 16}, "structure": {"cell": {"a": 4.449, "b": 7.227, "c": 6.987, "alpha": 75.19, "beta": 85.89, "gamma": 77.79}, "sites": [["Ca", "2i", 0.2188, 0.161, 0.3294], ["P", "2i", 0.3238, 0.3138, 0.8095], ["F", "2i", 0.0755, 0.1964, 0.9332], ["F", "2i", 0.0863, 0.5197, 0.8053], ["F", "2i", 0.1819, 0.3076, 0.6035], ["F", "2i", 0.267, 0.9003, 0.5957], ["F", "2i", 0.4296, 0.5692, 0.3066], ["F", "2i", 0.4404, 0.8918, 0.1903], ["F", "2i", 0.458, 0.3138, 0.0201]], "relaxed_in": "r²SCAN", "starting_structure": "a guess, made by putting other elements into another crystal's structure, and relaxing or resizing it with learned potentials"}, "ground_state": {"method": "r²SCAN", "program": "dft", "energy_above_hull_meV_per_atom": 0, "magnetic_order": "none"}, "notes_on_the_results": {"notes": ["The isotopes' scattering is by Tamura's formula, with each atom's density of modes from our own sum over 18,518 wavevectors, in place of phono3py's widths.", "The four-phonon rates are our own sum of the golden rule. Beside the quartic constants, their amplitude has the cubic ones in second order, which cancel much of the quartic term where stiff bonds swing.", "Resonances, which the three-phonon rates already count, are subtracted from the four-phonon ones, and a rate that then falls below zero is set to zero.", "The direction of the lowest principal value lies 17° from c.", "The conductivity would be 18% higher without four-phonon scattering, and 1% lower in the relaxation-time approximation.", "Our own correction for the longest sound waves, which phono3py's mesh samples poorly, gives 11% of the conductivity.", "The grains' walls are taken to scatter every phonon. The conductivity in grains includes 0.30 W/(m K) of tunnelling, which was calculated again with the walls' scattering added to the modes' widths. The values by axis within one grain include tunnelling.", "Tunnelling isn't calculated again for the mean values without four-phonon scattering and with one isotope of each element, but is held at 0.30 W/(m K).", "By the fitted force constants, the lowest optical mode at Γ is 70 cm⁻¹, moving the atoms mostly along a, with 79% of its kinetic energy on F (18% on F3 and 17% on F5) and 20% on P; and the lowest mode of the waves that double the cell, at q = (0, 1/2, 1/2), is 31 cm⁻¹, with 58% of its kinetic energy on F (15% on F4), 32% on Ca and 11% on P. Under 40 cm⁻¹ the fit can be off by tens of cm⁻¹, and can hide a weak instability. A mode can be low because its atoms are heavy, so these shares needn't show which atom is held most loosely.", "A separate calculation of its harmonic spectrum, by frozen waves, found no imaginary mode at its own wavevectors."]}, "run_times": {"this_property": ["Drawing of randomly displaced supercells: 3 s on 4 vCPUs (AMD EPYC).", "r²SCAN single point, 100 runs: from 6 s (90 atoms, 4 k-points) to 22 s (90 atoms, 2×2×2 k-mesh) on 16 vCPUs (AMD EPYC), summing to 19 min.", "r²SCAN single point, 46 runs: from 9 s (54 atoms, 6 k-points) to 26 s (72 atoms, 4 k-points) on 4 vCPUs (AMD EPYC), summing to 12 min.", "r²SCAN DFPT permittivity and Born charges with their ground state (18 atoms, 45 k-points, further k-points of its own for the field's response): 13 s on 16 vCPUs (AMD EPYC).", "phono3py and our own script, phonon Boltzmann transport with three-phonon scattering and randomly sampled four-phonon processes, after a fit of force constants to given forces (18 atoms, 441 three-phonon q-points): 17 min on 16 vCPUs (AMD EPYC).", "Together these used 11 vCPU-hours."]}}